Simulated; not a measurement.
{"series": "Adsorption of NH2 on bare Al₂O₃", "what_changes": "its form and face", "about": "These values are gathered from the members' own records, and the series may have further members that aren't given here. A pair of members is compared in the methods that have both. The methods disagree on it if two put it in opposite orders, each by more than any stated margin, and it's otherwise too close to tell if one is within that margin. Signs are counted likewise. A percentage is null where the mean size is within the margin. Agreement between methods doesn't show that they're right.", "quantities": [{"quantity": "adsorption energy, in eV", "methods_and_checks": ["Plane-wave PAW DFT, with one adsorbate in a periodic slab's cell. A learned potential proposed the poses, r²SCAN+rVV10 relaxed the best, and the other functionals took its lowest structure, which they relaxed again on metals and left as it was elsewhere, so another form may be lower in them. Each value is for the lowest structure found in which the adsorbate stays whole, counted from the clean slab and the free adsorbate, and is negative for binding. A member that reacted in every start, or in effect in its lowest structure, is missing. Reactions weren't searched for and no barrier was calculated, so a member with no remark on a lower product may be only metastable too. Members can also differ in their cell, as each one's coverage shows, and unlike surfaces in their slab's thickness and in how fully they're ended."], "members": [{"member": "bare α-Al₂O₃(0001)", "note": "0.7 per nm²; N bonded to the surface's Al at 1.90 Å; its class is unchecked against measurements", "r²SCAN+rVV10": -1.72, "rev-vdW-DF2": -1.79, "RPBE-D3": -1.64, "HSE06-D3": -1.58, "ωB97M-V": -1.45}, {"member": "bare α-Al₂O₃(1-102)", "note": "0.8 per nm²; N bonded to the surface's Al at 1.96 Å, hydrogen-bonded; its class is unchecked against measurements", "r²SCAN+rVV10": -1.56, "rev-vdW-DF2": -1.52, "RPBE-D3": -1.4, "HSE06-D3": -1.48, "ωB97M-V": -1.46}, {"member": "bare amorphous Al₂O₃", "note": "0.9 per nm²; N bonded to the surface's Al at 1.89 Å; its class is unchecked against measurements. ", "r²SCAN+rVV10": -1.72, "rev-vdW-DF2": -1.8, "RPBE-D3": -1.65, "HSE06-D3": -1.57, "ωB97M-V": -1.41}], "agreement": {"margin": 0.05, "all methods": {"on_each_member's_sign": {"agree": 3, "disagree": 0}, "on_each_pair's_order": {"agree": 0, "disagree": 0, "too_close_to_tell": 3}}, "rev-vdW-DF2 against r²SCAN+rVV10": {"on_each_member's_sign": {"agree": 3, "disagree": 0}, "on_each_pair's_order": {"agree": 2, "disagree": 0, "too_close_to_tell": 1}, "mean_difference": -0.0367, "mean_absolute_difference_as_percent_of_the_mean_size": 3.8, "mean_absolute_difference_in_changes_between_members_as_percent_of_their_mean_size": 75.0}, "RPBE-D3 against r²SCAN+rVV10": {"on_each_member's_sign": {"agree": 3, "disagree": 0}, "on_each_pair's_order": {"agree": 2, "disagree": 0, "too_close_to_tell": 1}, "mean_difference": 0.103, "mean_absolute_difference_as_percent_of_the_mean_size": 6.2, "mean_absolute_difference_in_changes_between_members_as_percent_of_their_mean_size": 56.3}, "HSE06-D3 against r²SCAN+rVV10": {"on_each_member's_sign": {"agree": 3, "disagree": 0}, "on_each_pair's_order": {"agree": 2, "disagree": 0, "too_close_to_tell": 1}, "mean_difference": 0.123, "mean_absolute_difference_as_percent_of_the_mean_size": 7.4, "mean_absolute_difference_in_changes_between_members_as_percent_of_their_mean_size": 43.7}, "ωB97M-V against r²SCAN+rVV10": {"on_each_member's_sign": {"agree": 3, "disagree": 0}, "on_each_pair's_order": {"agree": 0, "disagree": 0, "too_close_to_tell": 3}, "mean_difference": 0.227, "mean_absolute_difference_as_percent_of_the_mean_size": 13.6, "mean_absolute_difference_in_changes_between_members_as_percent_of_their_mean_size": 131.3}}}]}